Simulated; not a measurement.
{"material": "Pca2₁ CoAsS(010) on Pa-3 PtP₂(100)", "family": "junctions of semiconductors and insulators", "design": {"substrate": "PtP2", "film": "CoAsS", "fit": 1}, "method": "One abrupt interface between two stoichiometric slabs in vacuum, at 0 K, with the film strained to the substrate. Indices are on the axes of each space group's standard setting. Each crystal was relaxed beforehand in r²SCAN+rVV10 in VASP. The learned potential PET-MAD ranked its faces and endings, and with D3 chose the arrangement, and but for magnetic metals and some other magnets set the film's thinning and inner displacements and each slab's far face, which DFT holds as they are. r²SCAN+rVV10 in our DFT code (PAW, 480 eV, dipole correction) relaxed up to 6 Å on each side of the interface, and the same atoms of each slab alone, for up to three pairs of endings. The values are those of the pair with the highest work of separation less the cost of its two cuts, which is the potential's less what the bare slabs gain in DFT. Band edges are those of the unstrained bulk crystals in HSE06, plus any spin–orbit shift from r²SCAN in VASP, lined up by the atoms' potentials in each slab's middle, and followed to the interface along any field there.", "check_against_measurements": {"summary": "The valence offsets were compared with published measurements on 103 pairs, whatever face was measured, and the conduction offsets on 40, many of them derived from measured gaps. They were 0.91 and 0.93 eV off (root mean square). Half of the valence offsets were within 0.38 eV, but 19 missed by over 1 eV, and the worst by 3.9 eV. Sorted afterwards, those with a face that is said to be made neutral by a partly filled plane, or with a warning of a field, did no better than predicting no change, and those with a gap of over 6 eV were about 1.2 eV off. The work and the dipole are unchecked. About a fifth of the library was added after this comparison: most of its magnets, ordered alloys and semimetals, every crystal of over 24 atoms, and those with Pr, Nd or a noble gas.", "properties": {"valence offset": {"bar": "missed, with a mean error in a change of 0.92 eV, against a bar of 0.35 and 1.76 for predicting no change", "least_change_taken_as_resolved": "0.95 eV"}, "conduction offset": {"bar": "missed, with a mean error in a change of 0.70 eV, against a bar of 0.35 and 1.42 for predicting no change", "least_change_taken_as_resolved": "0.95 eV"}}}, "warnings": ["Nothing tests how far the two crystals would react in time, or whether this interface could be grown. Other faces, endings or oxygen contents can give very different values."], "caution": "Some of these results are doubtful; see the notes after them.", "substrate": {"formula": "PtP2", "space_group": "Pa-3", "lattice_lengths_A": [5.713, 5.713, 5.713], "face": "(100)", "cells_in_the_ending": 1, "outer_planes_before_relaxing": "P₂, Pt₂ at 0.6 Å, P₂ at 1.3 Å, P₂ at 2.9 Å", "on_the_relaxed_bare_face": "each element's outermost atom lies at a depth of 0.0 Å for P and 0.7 Å for Pt", "hse06_gap_eV": 1.76, "r2scan_rvv10_gap_without_spin_orbit_coupling_eV": 1.41, "spin_orbit_coupling_included": true, "bare_ionisation_energy_eV": 6.15, "bare_electron_affinity_eV": 4.39}, "film": {"formula": "CoAsS", "space_group": "Pca2_1", "lattice_lengths_A": [5.544, 5.55, 5.539], "face": "(010)", "cells_in_the_ending": 1, "outer_planes_before_relaxing": "S₂, Co₂ at 0.6 Å, As₂ at 1.3 Å, As₂ at 2.8 Å", "on_the_relaxed_bare_face": "each element's outermost atom lies at a depth of 0.0 Å for S, 0.6 Å for Co and 1.1 Å for As", "note": "The lattice lengths are the unstrained crystal's, and the bare levels the strained film's.", "hse06_gap_eV": 1.78, "r2scan_rvv10_gap_without_spin_orbit_coupling_eV": 1.12, "spin_orbit_coupling_included": true, "bare_ionisation_energy_eV": 6.13, "bare_electron_affinity_eV": 4.35}, "fit": "1 cell of CoAsS(010) on 1 of PtP₂(100), with [100] along [010], in 32.6 Å² and 96 atoms; the film is strained by +3.1% and +3.0% in the plane and −1.0% along its normal", "values": {"valence_offset_eV": -0.27, "conduction_offset_eV": -0.24, "work_of_separation_J_per_m2": 2.86, "shortest_distance_across_A": 2.25, "interface_dipole_eV": -0.28, "alignment": "staggered (type II), with the lower conduction edge in CoAsS and the higher valence edge in PtP₂"}, "standard_errors": {}, "definitions": {"valence_offset_eV": "The film's valence edge less the substrate's.", "conduction_offset_eV": "The film's conduction edge less the substrate's.", "work_of_separation_J_per_m2": "The energy to part the interface into two relaxed slabs, with the film still strained.", "shortest_distance_across_A": "The shortest distance between an atom of the substrate and one of the film.", "interface_dipole_eV": "How far joining raises the film's levels against the substrate's, from where a common vacuum level puts them."}, "search": ["the learned potential PET-MAD, with D3's dispersion, relaxed 30 placings, and has a work of separation of 2.85 J/m² for this one", "PtP₂ ends, before relaxing and in one cell of its face, in P₂, Pt₂ at 0.6 Å, P₂ at 1.3 Å, P₂ at 2.9 Å", "CoAsS ends, before relaxing and in one cell of its face, in S₂, Co₂ at 0.6 Å, As₂ at 1.3 Å, As₂ at 2.8 Å"], "other_endings": [], "bonding": "shortest distance across 2.25 Å (Co–P, the film's atom first); contacts within 1.17 times their covalent radii and 0.7 Å of both atoms' shortest: Co–P 6.1 per nm² at 2.25 Å, S–Pt 6.1 per nm² at 2.44 Å", "structure": {"cell_A": [[5.713, 0.0, 0.0], [0.0, 5.713, 0.0], [0.0, 0.0, 57.6]], "symbols": "P P Pt Pt P P P P Pt Pt P P P P Pt Pt P P P P Pt Pt P P P P Pt Pt P P P P Pt Pt P P P P Pt Pt P P P P Pt Pt P P S S Co Co As As As As Co Co S S S S Co Co As As As As Co Co S S S S Co Co As As As As Co Co S S S S Co Co As As As As Co Co S S", "substrate_atoms": 48, "positions_from_the_learned_potential_A": [[3.55, 3.59, 7.24], [5.02, 0.73, 7.24], [5.67, 2.86, 7.92], [2.9, 0.0, 7.92], [2.22, 2.24, 8.34], [0.63, 5.1, 8.34], [3.49, 5.07, 10.07], [5.08, 2.22, 10.06], [0.0, 5.71, 10.68], [2.85, 2.85, 10.68], [2.22, 0.64, 11.28], [0.64, 3.49, 11.28], [3.48, 3.48, 12.89], [5.08, 0.63, 12.89], [0.0, 2.86, 13.52], [2.86, 0.0, 13.52], [2.23, 2.23, 14.14], [0.63, 5.08, 14.14], [3.48, 5.08, 15.75], [5.08, 2.23, 15.75], [0.0, 0.0, 16.37], [2.86, 2.86, 16.37], [2.23, 0.63, 17.0], [0.63, 3.48, 17.0], [3.48, 3.48, 18.6], [5.08, 0.63, 18.6], [0.0, 2.86, 19.23], [2.86, 0.0, 19.23], [2.23, 2.23, 19.86], [0.63, 5.08, 19.86], [3.48, 5.08, 21.46], [5.08, 2.23, 21.46], [0.0, 0.0, 22.09], [2.86, 2.86, 22.09], [2.23, 0.63, 22.71], [0.63, 3.48, 22.71], [3.49, 3.48, 24.31], [5.08, 0.62, 24.31], [0.01, 2.85, 24.94], [2.85, 5.71, 24.94], [2.23, 2.22, 25.56], [0.63, 5.08, 25.57], [3.47, 5.06, 27.14], [5.1, 2.2, 27.14], [0.0, 5.68, 27.74], [2.85, 2.82, 27.74], [2.24, 0.58, 28.45], [0.62, 3.43, 28.45], [2.1, 0.75, 50.36], [0.76, 3.61, 50.36], [2.75, 2.8, 49.74], [0.12, 5.65, 49.74], [3.55, 5.0, 49.26], [5.02, 2.15, 49.26], [2.16, 2.13, 47.67], [0.69, 4.98, 47.67], [2.9, 5.66, 47.01], [5.67, 2.81, 47.01], [3.55, 3.51, 46.43], [5.02, 0.65, 46.43], [2.17, 0.63, 44.97], [0.68, 3.49, 44.97], [2.83, 2.81, 44.38], [0.03, 5.67, 44.38], [3.54, 5.0, 43.68], [5.03, 2.14, 43.68], [2.17, 2.14, 42.22], [0.68, 5.0, 42.22], [2.88, 5.67, 41.52], [5.69, 2.81, 41.52], [3.53, 3.49, 40.93], [5.03, 0.64, 40.93], [2.17, 0.63, 39.48], [0.68, 3.49, 39.48], [2.83, 2.81, 38.88], [0.03, 5.67, 38.88], [3.54, 5.0, 38.18], [5.03, 2.14, 38.18], [2.17, 2.14, 36.73], [0.68, 5.0, 36.73], [2.88, 5.67, 36.03], [5.69, 2.81, 36.03], [3.53, 3.49, 35.43], [5.03, 0.64, 35.43], [2.18, 0.64, 33.98], [0.68, 3.49, 33.98], [2.83, 2.81, 33.38], [0.03, 5.67, 33.38], [3.54, 5.0, 32.7], [5.03, 2.15, 32.7], [2.16, 2.15, 31.21], [0.7, 5.0, 31.21], [2.89, 5.69, 30.51], [5.68, 2.83, 30.51], [3.55, 3.54, 29.98], [5.01, 0.68, 29.98]], "relaxed_positions_A": [[3.55, 3.59, 7.24], [5.02, 0.73, 7.24], [5.67, 2.86, 7.92], [2.9, 0.0, 7.92], [2.22, 2.24, 8.34], [0.63, 5.1, 8.34], [3.49, 5.07, 10.07], [5.08, 2.22, 10.06], [0.0, 5.71, 10.68], [2.85, 2.85, 10.68], [2.22, 0.64, 11.28], [0.64, 3.49, 11.28], [3.48, 3.48, 12.89], [5.08, 0.63, 12.89], [0.0, 2.86, 13.52], [2.86, 0.0, 13.52], [2.23, 2.23, 14.14], [0.63, 5.08, 14.14], [3.48, 5.08, 15.75], [5.08, 2.23, 15.75], [0.0, 0.0, 16.37], [2.86, 2.86, 16.37], [2.23, 0.63, 17.0], [0.63, 3.48, 17.0], [3.48, 3.48, 18.6], [5.08, 0.63, 18.6], [0.0, 2.86, 19.23], [2.86, 0.0, 19.23], [2.23, 2.23, 19.86], [0.63, 5.08, 19.86], [3.48, 5.08, 21.46], [5.08, 2.23, 21.46], [0.0, 0.0, 22.09], [2.86, 2.86, 22.09], [2.23, 0.63, 22.71], [0.63, 3.48, 22.71], [3.49, 3.48, 24.31], [5.08, 0.62, 24.31], [0.0, 2.85, 24.94], [2.85, 5.71, 24.94], [2.23, 2.22, 25.58], [0.63, 5.07, 25.58], [3.48, 5.06, 27.15], [5.09, 2.2, 27.15], [0.0, 5.68, 27.76], [2.85, 2.82, 27.76], [2.24, 0.59, 28.45], [0.62, 3.44, 28.45], [2.1, 0.75, 50.39], [0.76, 3.61, 50.39], [2.75, 2.79, 49.77], [0.12, 5.65, 49.77], [3.55, 5.0, 49.29], [5.02, 2.14, 49.29], [2.16, 2.12, 47.7], [0.69, 4.98, 47.7], [2.9, 5.66, 47.04], [5.67, 2.81, 47.04], [3.55, 3.5, 46.46], [5.02, 0.65, 46.45], [2.18, 0.63, 45.0], [0.68, 3.49, 45.0], [2.83, 2.81, 44.41], [0.03, 5.67, 44.41], [3.54, 5.0, 43.71], [5.03, 2.14, 43.71], [2.17, 2.14, 42.25], [0.68, 4.99, 42.25], [2.88, 5.67, 41.55], [5.69, 2.81, 41.55], [3.53, 3.49, 40.96], [5.03, 0.63, 40.96], [2.18, 0.63, 39.51], [0.68, 3.49, 39.51], [2.83, 2.81, 38.91], [0.03, 5.67, 38.91], [3.54, 5.0, 38.21], [5.03, 2.14, 38.21], [2.17, 2.14, 36.76], [0.68, 4.99, 36.76], [2.88, 5.67, 36.06], [5.69, 2.81, 36.06], [3.53, 3.49, 35.46], [5.03, 0.63, 35.46], [2.18, 0.63, 34.0], [0.67, 3.49, 34.0], [2.83, 2.82, 33.4], [0.02, 5.67, 33.4], [3.54, 5.0, 32.71], [5.03, 2.15, 32.71], [2.16, 2.15, 31.23], [0.7, 5.01, 31.23], [2.88, 5.7, 30.53], [5.69, 2.84, 30.53], [3.55, 3.54, 29.98], [5.02, 0.68, 29.98]], "largest_force_eV_per_A": 0.06}, "notes_on_the_results": {"warnings": ["Alone, the slab of PtP₂ has states deep in its gap, as a face that isn't fully reconstructed does. Its bare levels, the dipole and the work may therefore be far from a real surface's, and so may the line-up where the crystals hardly bond."]}, "run_times": ["structure search with the learned potential PET-MAD and D3 (96 atoms): 186 s on 16 vCPUs (AMD EPYC).", "r²SCAN+rVV10 potentials and edges of a bulk crystal in our DFT code, 2 runs (12 atoms): 4 to 11 s each on 16 vCPUs (AMD EPYC, Intel Xeon).", "HSE06 band edges of a bulk crystal in our DFT code, 2 runs (12 atoms): 7 to 16 s each on 16 vCPUs (AMD EPYC).", "r²SCAN+rVV10 relaxation of a slab in our DFT code, 3 runs (48 to 96 atoms): 95 to 298 s each on 16 vCPUs (AMD EPYC, Intel Xeon).", "r²SCAN+rVV10 single point of a slab in our DFT code, 3 runs (48 to 96 atoms): 27 to 114 s each on 16 vCPUs (AMD EPYC)."]}